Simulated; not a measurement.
{"formula": "Ta9NbO25", "space_group": "I-4", "property": "surface energy and band edges", "of": {"face": "(2 1 1)", "terminations": ["O, with O at 0.11 Å, TaO2 at 0.29 Å and TaO2 at 0.51 Å beneath it as cut", "O, with O at 0.14 Å, TaO2 at 0.27 Å and TaO at 0.53 Å beneath it as cut"]}, "method": {"name": "r²SCAN on a slab, with HSE06 for the band edges that are marked so", "program": "dft", "known_error": "We haven't tested such a face's values against measurement."}, "notes": ["The cut parts a slightly buckled plane of atoms, and a face that ends in the whole plane can have very different values.", "The cut breaks 11.2 Ta–O (1.83 to 2.28 Å) bonds per nm², for the two new faces together.", "The slab's two sides differ, so its energy and stress are their means, and any pair of numbers is in the order of the terminations.", "The slab is bare and stoichiometric. A learned potential (PET-OMat) chose its cut and starting positions, from which r²SCAN relaxed it, with its middle held. A reconstruction may have been missed.", "The values leave out spin–orbit coupling.", "The remaining notes are on the crystal's structure and ground state.", "In a wide-gap oxide of Ti, V, Nb, Ta, Mo or W, the gap in r²SCAN is typically 0 to 15% below the measured edge of absorption, by our tests."], "caution": "Some of these results are doubtful; see the notes after them.", "values": {"mean_surface_energy_J_per_m2": 1.36, "ionisation_energy_eV": null, "electron_affinity_eV": null, "mean_tensile_surface_stress_averaged_over_directions_N_per_m": 1.2, "outer_atoms_move_out_from_slab_middle_A": [{"O": 0.89}, {"O": 0.67}]}, "structure": {"cell": {"a": 15.835, "c": 3.821}, "sites": [["Ta", "2a", 0, 0, 0], ["Ta", "8g", 0.1008, 0.22, 0.0051], ["Ta", "8g", 0.1207, 0.6795, 0.9912], ["Nb", "2c", 0, 0.5, 0.25], ["O", "2b", 0, 0, 0.5], ["O", "8g", 0.0129, 0.7217, 0.9999], ["O", "8g", 0.0507, 0.1157, 0.0031], ["O", "8g", 0.0598, 0.4221, 0.5085], ["O", "8g", 0.1124, 0.2517, 0.5048], ["O", "8g", 0.1497, 0.6606, 0.4936], ["O", "8g", 0.177, 0.7859, 0.9957]], "relaxed_in": "r²SCAN", "starting_structure": "a guess, made by putting other elements into another crystal's structure, and relaxing or resizing it with learned potentials", "slab": {"atoms": 210, "thickness_A": 20.2, "surface_cell": {"a": 11.36, "b": 12.58, "gamma": 94.4}}}, "ground_state": {"method": "r²SCAN", "program": "dft", "energy_above_hull_meV_per_atom": 0, "magnetic_order": "none"}, "notes_on_the_results": {"notes": ["Once relaxed, the slab seems to have an electric field inside, which tilts its levels from one face to the other. So its levels are unreliable, and aren't given as values.", "Relaxing forms new Ta–O bonds of 1.86 Å in place of severed ones.", "It moves O atoms by up to 2.7 Å, so the values are of a face that has rearranged, and may no longer end as it was cut.", "The slab has a gap of at most 0.2 eV, because its faces have states of their own or charge passes between them. Moments or a larger reconstruction could widen the gap and lower the energy.", "Another cut of this face, which the learned potential puts about as low or lower, wasn't calculated to the end or failed a check."]}, "run_times": {"this_property": ["The learned potential PET-OMat, first guess at the structure, which DFT may not use (35 atoms): 17 s on 4 vCPUs (Intel Xeon).", "The learned potential PET-OMat, screening and relaxations of candidate slabs, 8 runs: from 8 s (at most 128 atoms) to 8.7 min (at most 128 atoms, 7 faces) on 16 vCPUs, summing to 32 min.", "r²SCAN single point, 19 runs: from 14 s (70 atoms, 4 k-points, cell with vacuum) to 13 min (175 atoms, 25 k-points, cell with vacuum) on 16 vCPUs, summing to 61 min.", "r²SCAN single point, 5 runs (35 atoms): from 43 s (28 k-points) to 70 s (48 k-points) on 4 vCPUs (AMD EPYC), summing to 4.3 min.", "r²SCAN single point, 3 runs (210 atoms, 25 k-points, cell with vacuum): 9.8 to 12 min each on 32 vCPUs (AMD EPYC), summing to 33 min.", "r²SCAN relaxation in a fixed cell, 4 runs (cell with vacuum): from 55 s (70 atoms, 10 k-points, 8 steps) to 6.8 min (210 atoms, 4 k-points, 10 steps) on 16 vCPUs (AMD EPYC), summing to 15 min.", "r²SCAN single point with band energies, 2 runs (cell with vacuum): 2.0 min (105 atoms, 12 k-points, bands at 21 k-points) and 9.1 min (210 atoms, 9 k-points, bands at 14 k-points) on 16 vCPUs (AMD EPYC).", "r²SCAN single point with band energies (35 atoms, 24 k-points, bands at 1 k-point): 15 s on 4 vCPUs (AMD EPYC).", "HSE06 single point with band energies (35 atoms, 24 k-points, bands at 2 k-points): 1.8 min on 16 vCPUs (AMD EPYC).", "HSE06 single point, 2 runs (4 k-points, cell with vacuum): 1.9 min (70 atoms) and 12 min (140 atoms) on 16 vCPUs (AMD EPYC).", "Together these used 54 vCPU-hours.", "These runs were for 7 cuts of its faces together."]}}